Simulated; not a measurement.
{"material": "P4₂/nmc Zn₃P₂(100) on Pnma CaTiO₃(001)", "family": "junctions of semiconductors and insulators", "design": {"substrate": "CaTiO3", "film": "Zn3P2", "fit": 1}, "method": "One abrupt interface between two stoichiometric slabs in vacuum, at 0 K, with the film strained to the substrate. Indices are on the axes of each space group's standard setting. Each crystal was relaxed beforehand in r²SCAN+rVV10 in VASP. The learned potential PET-MAD ranked its faces and endings, and with D3 chose the arrangement, and but for magnetic metals and some other magnets set the film's thinning and inner displacements and each slab's far face, which DFT holds as they are. r²SCAN+rVV10 in our DFT code (PAW, 480 eV, dipole correction) relaxed up to 6 Å on each side of the interface, and the same atoms of each slab alone, for up to three pairs of endings. The values are those of the pair with the highest work of separation less the cost of its two cuts, which is the potential's less what the bare slabs gain in DFT. Band edges are those of the unstrained bulk crystals in HSE06, plus any spin–orbit shift from r²SCAN in VASP, lined up by the atoms' potentials in each slab's middle, and followed to the interface along any field there.", "check_against_measurements": {"summary": "The valence offsets were compared with published measurements on 103 pairs, whatever face was measured, and the conduction offsets on 40, many of them derived from measured gaps. They were 0.91 and 0.93 eV off (root mean square). Half of the valence offsets were within 0.38 eV, but 19 missed by over 1 eV, and the worst by 3.9 eV. Sorted afterwards, those with a face that is said to be made neutral by a partly filled plane, or with a warning of a field, did no better than predicting no change, and those with a gap of over 6 eV were about 1.2 eV off. The work and the dipole are unchecked. About a fifth of the library was added after this comparison: most of its magnets, ordered alloys and semimetals, every crystal of over 24 atoms, and those with Pr, Nd or a noble gas.", "properties": {"valence offset": {"bar": "missed, with a mean error in a change of 0.92 eV, against a bar of 0.35 and 1.76 for predicting no change", "least_change_taken_as_resolved": "0.95 eV"}, "conduction offset": {"bar": "missed, with a mean error in a change of 0.70 eV, against a bar of 0.35 and 1.42 for predicting no change", "least_change_taken_as_resolved": "0.95 eV"}}}, "warnings": ["Only those faces of Zn₃P₂ that have small cells were tried, so it may have one of lower energy.", "Nothing tests how far the two crystals would react in time, or whether this interface could be grown. Other faces, endings or oxygen contents can give very different values."], "caution": "Some of these results are doubtful; see the notes after them.", "substrate": {"formula": "CaTiO3", "space_group": "Pnma", "lattice_lengths_A": [5.444, 7.62, 5.363], "face": "(001)", "cells_in_the_ending": 1, "outer_planes_before_relaxing": "O₂, O at 0.7 Å, Ca₂Ti₂ at 1.1 Å, O at 1.5 Å", "on_the_relaxed_bare_face": "each element's outermost atom lies at a depth of 0.0 Å for O, 0.7 Å for Ca and 0.9 Å for Ti", "hse06_gap_eV": 3.93, "r2scan_rvv10_gap_without_spin_orbit_coupling_eV": 2.82, "spin_orbit_coupling_included": false, "bare_ionisation_energy_eV": 7.32, "bare_electron_affinity_eV": 3.4}, "film": {"formula": "Zn3P2", "space_group": "P4_2/nmc", "lattice_lengths_A": [7.996, 7.996, 11.306], "face": "(100)", "cells_in_the_ending": 1, "outer_planes_before_relaxing": "Zn₄P₄, Zn₂ at 0.5 Å, Zn₆P₄ at 2.3 Å", "on_the_relaxed_bare_face": "each element's outermost atom lies at a depth of 0.0 Å for P and 0.3 Å for Zn", "note": "The lattice lengths are the unstrained crystal's, and the bare levels the strained film's.", "hse06_gap_eV": 1.17, "r2scan_rvv10_gap_without_spin_orbit_coupling_eV": 0.67, "spin_orbit_coupling_included": true, "bare_ionisation_energy_eV": 5.31, "bare_electron_affinity_eV": 4.13}, "fit": "1 cell of Zn₃P₂(100) on 2 of CaTiO₃(001), with [010] along [010], in 83.0 Å² and 260 atoms; the film is strained by −3.7% and −4.7% in the plane and +3.1% along its normal", "values": {"valence_offset_eV": 3.19, "conduction_offset_eV": 0.44, "work_of_separation_J_per_m2": 1.16, "shortest_distance_across_A": 1.95, "interface_dipole_eV": 1.17, "alignment": "staggered (type II), with the lower conduction edge in CaTiO₃ and the higher valence edge in Zn₃P₂"}, "standard_errors": {"work_of_separation_J_per_m2": 0.01, "valence_offset_eV": 0.05, "conduction_offset_eV": 0.05, "interface_dipole_eV": 0.04}, "definitions": {"valence_offset_eV": "The film's valence edge less the substrate's.", "conduction_offset_eV": "The film's conduction edge less the substrate's.", "work_of_separation_J_per_m2": "The energy to part the interface into two relaxed slabs, with the film still strained.", "shortest_distance_across_A": "The shortest distance between an atom of the substrate and one of the film.", "interface_dipole_eV": "How far joining raises the film's levels against the substrate's, from where a common vacuum level puts them.", "standard_errors": "Rough allowances for tied endings, a field in a slab, charge in r²SCAN's bands or a semimetal's gap on the k-mesh. They aren't statistical, and leave out the method's own error."}, "search": ["the learned potential PET-MAD, with D3's dispersion, relaxed 48 placings of 3 pairs of endings, and has a work of separation of 1.31 J/m² for this one", "CaTiO₃ ends, before relaxing and in one cell of its face, in O₂, O at 0.7 Å, Ca₂Ti₂ at 1.1 Å, O at 1.5 Å", "Zn₃P₂ ends, before relaxing and in one cell of its face, in Zn₄P₄, Zn₂ at 0.5 Å, Zn₆P₄ at 2.3 Å"], "other_endings": ["in the same DFT with Zn₃P₂ ending in Zn₆P₄, Zn₄P₄ at 1.9 Å, Zn₂ at 2.3 Å, which ranks 0.01 J/m² behind: valence offset +3.30 eV, conduction offset +0.54 eV, dipole +1.09 eV and work of separation 1.15 J/m², with a bare ionisation energy of 5.11 eV for Zn₃P₂ and Zn–O nearest across (its joined cell's furthest atom, of O, moved 0.53 Å; less sure, for a field in a slab)", "in the same DFT with Zn₃P₂ ending in Zn₃P₂, Zn₆P₄ at 2.0 Å (the cut goes through a plane of Zn₆P₄, and leaves it partly filled, with Zn₃P₂), which ranks 0.47 J/m² behind: valence offset +3.04 eV, conduction offset +0.29 eV, dipole +1.05 eV and work of separation 0.66 J/m², with a bare ionisation energy of 5.33 eV for Zn₃P₂ and Zn–O nearest across (its joined cell's furthest atom, of O, moved 0.51 Å; less sure, for a field in a slab)", "another pair of endings ties with the first, in this ranking or in the potential's alone, so its values could have come first"], "bonding": "shortest distance across 1.95 Å (Zn–O, the film's atom first); contacts within 1.17 times their covalent radii and 0.7 Å of both atoms' shortest: Zn–O 4.8 per nm² at 1.95–2.05 Å, P–Ca 4.8 per nm² at 2.86–3.03 Å", "structure": {"cell_A": [[0.0, 7.62, 0.0], [-10.888, 0.0, 0.0], [0.0, 0.0, 56.0]], "symbols": "O O O Ca Ti Ti Ca O O O O O O Ca Ti Ti Ca O O O O O O Ca Ti Ti Ca O O O O O O Ca Ti Ti Ca O O O O O O Ca Ti Ti Ca O O O O O O Ca Ti Ti Ca O O O O O O Ca Ti Ti Ca O O O O O O Ca Ti Ti Ca O O O O O O Ca Ti Ti Ca O O O O O O Ca Ti Ti Ca O O O O O O Ca Ti Ti Ca O O O O O O Ca Ti Ti Ca O O O O O O Ca Ti Ti Ca O O O O O O Ca Ti Ti Ca O O O Zn Zn Zn Zn Zn Zn P P P P Zn Zn P P Zn Zn P P Zn Zn Zn Zn Zn Zn Zn Zn P P P P Zn Zn P P Zn Zn P P Zn Zn Zn Zn Zn Zn Zn Zn P P P P Zn Zn P P Zn Zn P P Zn Zn Zn Zn Zn Zn Zn Zn P P P P Zn Zn P P Zn Zn P P Zn Zn Zn Zn Zn Zn Zn Zn P P P P Zn Zn P P Zn Zn P P Zn Zn Zn Zn Zn Zn Zn Zn P P P P Zn Zn P P Zn Zn P P Zn Zn", "substrate_atoms": 140, "positions_from_the_learned_potential_A": [[-3.67, 3.75, 6.66], [-3.67, 0.07, 6.66], [-5.63, 5.72, 7.13], [-2.52, 1.91, 7.57], [-5.16, 7.57, 7.58], [-5.16, 3.86, 7.59], [-2.56, 5.72, 7.36], [-0.17, 1.91, 7.6], [-1.64, 4.02, 8.67], [-1.63, 7.42, 8.67], [-4.39, 4.06, 9.21], [-4.39, 7.37, 9.21], [-2.87, 1.9, 9.84], [-0.21, 5.72, 10.24], [-2.65, 0.01, 10.22], [-2.65, 3.81, 10.22], [-5.2, 1.91, 10.29], [-2.61, 5.72, 10.63], [-1.15, 3.5, 11.37], [-1.15, 0.31, 11.37], [-3.86, 3.51, 11.8], [-3.86, 0.3, 11.8], [-5.34, 5.72, 12.52], [-2.5, 1.9, 12.88], [-5.44, 0.0, 12.93], [-5.44, 3.81, 12.93], [-2.95, 5.72, 12.97], [-0.1, 1.9, 13.33], [-1.58, 4.11, 14.05], [-1.58, 7.32, 14.05], [-4.3, 4.11, 14.49], [-4.3, 7.32, 14.49], [-2.82, 1.9, 15.2], [-0.22, 5.72, 15.56], [-2.72, 0.0, 15.61], [-2.72, 3.81, 15.61], [-5.22, 1.9, 15.65], [-2.62, 5.72, 16.02], [-1.14, 3.51, 16.73], [-1.14, 0.3, 16.73], [-3.86, 3.51, 17.17], [-3.86, 0.3, 17.17], [-5.34, 5.72, 17.88], [-2.5, 1.9, 18.25], [-5.44, 0.0, 18.29], [-5.44, 3.81, 18.29], [-2.95, 5.72, 18.33], [-0.1, 1.9, 18.7], [-1.58, 4.09, 19.39], [-1.56, 7.33, 19.41], [-4.28, 4.08, 19.89], [-4.28, 7.34, 19.89], [-2.79, 1.9, 20.65], [-0.21, 5.73, 20.91], [-2.74, 7.59, 20.98], [-2.73, 3.83, 20.95], [-5.22, 1.89, 20.95], [-2.56, 5.71, 21.32], [-0.97, 3.62, 21.96], [-1.0, 0.18, 22.01], [-3.61, 3.63, 22.67], [-3.63, 0.17, 22.66], [-5.18, 5.71, 23.24], [-2.53, 1.91, 23.75], [-5.49, 0.01, 23.46], [-5.44, 3.8, 23.41], [-2.76, 5.71, 23.63], [-10.84, 1.9, 23.71], [-1.43, 3.94, 24.69], [-1.5, 7.5, 24.74], [-9.12, 3.75, 6.66], [-9.12, 0.07, 6.66], [-0.18, 5.72, 7.13], [-7.96, 1.91, 7.57], [-10.6, 7.57, 7.58], [-10.6, 3.86, 7.59], [-8.0, 5.72, 7.36], [-5.61, 1.91, 7.6], [-7.08, 4.02, 8.67], [-7.08, 7.42, 8.67], [-9.84, 4.06, 9.21], [-9.84, 7.37, 9.21], [-8.32, 1.9, 9.84], [-5.65, 5.72, 10.24], [-8.09, 0.01, 10.22], [-8.09, 3.81, 10.22], [-10.64, 1.91, 10.29], [-8.05, 5.72, 10.63], [-6.59, 3.5, 11.37], [-6.59, 0.31, 11.37], [-9.31, 3.51, 11.8], [-9.31, 0.3, 11.8], [-10.79, 5.72, 12.52], [-7.94, 1.9, 12.88], [0.0, 0.0, 12.93], [0.0, 3.81, 12.93], [-8.39, 5.72, 12.97], [-5.54, 1.9, 13.33], [-7.02, 4.11, 14.05], [-7.02, 7.32, 14.05], [-9.75, 4.11, 14.49], [-9.75, 7.32, 14.49], [-8.27, 1.9, 15.2], [-5.67, 5.72, 15.56], [-8.17, 0.0, 15.61], [-8.17, 3.81, 15.61], [-10.66, 1.9, 15.65], [-8.07, 5.72, 16.02], [-6.59, 3.51, 16.73], [-6.59, 0.3, 16.73], [-9.31, 3.51, 17.17], [-9.31, 0.3, 17.17], [-10.79, 5.72, 17.88], [-7.94, 1.9, 18.25], [0.0, 0.0, 18.29], [0.0, 3.81, 18.29], [-8.39, 5.72, 18.33], [-5.54, 1.9, 18.7], [-7.03, 4.1, 19.39], [-7.02, 7.33, 19.39], [-9.74, 4.09, 19.9], [-9.73, 7.35, 19.89], [-8.25, 1.91, 20.63], [-5.7, 5.72, 20.84], [-8.21, 7.59, 21.01], [-8.21, 3.81, 20.97], [-10.66, 1.87, 20.98], [-8.04, 5.71, 21.34], [-6.43, 3.64, 21.92], [-6.42, 0.16, 21.92], [-9.07, 3.62, 22.7], [-9.1, 0.21, 22.67], [-10.66, 5.72, 23.3], [-7.98, 1.93, 23.89], [-0.07, 0.01, 23.56], [-0.04, 3.79, 23.5], [-8.19, 5.67, 23.7], [-5.34, 1.89, 23.61], [-6.73, 3.92, 24.72], [-6.88, 7.48, 24.63], [-7.95, 2.31, 48.58], [-7.95, 5.26, 48.59], [-0.13, 5.7, 48.81], [-0.14, 1.89, 48.8], [-5.47, 6.1, 48.54], [-5.46, 1.46, 48.53], [-7.05, 7.6, 49.28], [-1.13, 7.61, 49.34], [-1.18, 3.79, 49.26], [-6.32, 3.78, 49.33], [-2.74, 7.59, 47.76], [-2.77, 3.79, 47.66], [-9.45, 1.94, 46.91], [-9.45, 5.65, 46.93], [-7.92, 7.61, 46.99], [-5.53, 3.78, 47.04], [-3.86, 1.86, 46.95], [-3.87, 5.72, 46.95], [-10.86, 7.6, 46.95], [-0.06, 3.8, 46.9], [-5.15, 1.68, 44.91], [-5.17, 5.9, 44.91], [-2.43, 5.69, 44.9], [-2.39, 1.85, 44.9], [-8.21, 5.48, 44.92], [-8.23, 2.11, 44.89], [-6.62, 3.78, 44.98], [-1.22, 3.78, 44.9], [-1.2, 7.57, 44.96], [-6.72, 7.61, 44.97], [-10.57, 3.78, 43.17], [-10.67, 7.57, 43.16], [-3.9, 1.91, 42.91], [-3.94, 5.68, 42.9], [-5.54, 3.78, 42.91], [-7.72, 7.59, 42.86], [-9.36, 1.84, 42.85], [-9.32, 5.69, 42.86], [-2.59, 3.8, 42.6], [-2.68, 7.59, 42.59], [-8.11, 2.05, 40.81], [-8.08, 5.5, 40.83], [-10.81, 5.76, 40.82], [-10.84, 1.9, 40.82], [-5.07, 5.84, 40.81], [-5.02, 1.67, 40.82], [-6.6, 7.59, 40.82], [-1.2, 0.01, 40.82], [-1.11, 3.84, 40.82], [-6.57, 3.76, 40.82], [-2.69, 7.59, 39.06], [-2.59, 3.8, 39.04], [-9.36, 1.84, 38.78], [-9.32, 5.69, 38.79], [-7.72, 7.59, 38.78], [-5.54, 3.78, 38.74], [-3.9, 1.9, 38.74], [-3.94, 5.67, 38.73], [-10.67, 7.57, 38.48], [-10.57, 3.78, 38.46], [-5.14, 1.7, 36.7], [-5.17, 5.88, 36.69], [-2.45, 5.6, 36.69], [-2.41, 1.85, 36.7], [-8.19, 5.53, 36.7], [-8.24, 2.08, 36.69], [-6.66, 3.78, 36.7], [-1.17, 3.74, 36.69], [-1.26, 7.52, 36.7], [-6.69, 7.61, 36.7], [-10.57, 3.78, 34.93], [-10.67, 7.57, 34.92], [-3.9, 1.91, 34.66], [-3.94, 5.68, 34.66], [-5.54, 3.78, 34.66], [-7.72, 7.59, 34.61], [-9.36, 1.84, 34.61], [-9.32, 5.69, 34.61], [-2.59, 3.8, 34.36], [-2.68, 7.59, 34.34], [-8.11, 2.05, 32.56], [-8.08, 5.5, 32.58], [-10.81, 5.76, 32.58], [-10.84, 1.9, 32.57], [-5.07, 5.84, 32.57], [-5.02, 1.67, 32.58], [-6.6, 7.59, 32.57], [-1.2, 0.01, 32.57], [-1.11, 3.84, 32.57], [-6.57, 3.76, 32.58], [-2.69, 7.59, 30.76], [-2.51, 3.77, 30.73], [-9.35, 1.82, 30.58], [-9.31, 5.75, 30.57], [-7.66, 7.59, 30.48], [-5.53, 3.78, 30.49], [-3.91, 1.93, 30.52], [-3.89, 5.63, 30.54], [-10.72, 7.59, 30.27], [-10.45, 3.8, 30.22], [-5.15, 1.77, 28.47], [-5.16, 5.8, 28.54], [-2.49, 5.61, 28.39], [-2.47, 1.98, 28.39], [-8.3, 5.54, 28.4], [-8.24, 1.98, 28.47], [-6.74, 3.79, 28.49], [-1.08, 3.8, 28.49], [-1.39, 7.6, 28.54], [-6.57, 7.59, 28.43], [-10.25, 3.74, 26.89], [-10.65, 7.58, 26.95], [-3.92, 2.03, 26.43], [-4.0, 5.62, 26.44], [-5.75, 3.84, 26.39], [-7.67, 7.48, 26.39], [-9.31, 1.73, 26.43], [-9.41, 5.77, 26.34], [-2.44, 3.86, 26.35], [-2.82, 7.6, 26.25]], "relaxed_positions_A": [[-3.67, 3.75, 6.66], [-3.67, 0.07, 6.66], [-5.63, 5.72, 7.13], [-2.52, 1.91, 7.57], [-5.16, 7.57, 7.58], [-5.16, 3.86, 7.59], [-2.56, 5.72, 7.36], [-0.17, 1.91, 7.6], [-1.64, 4.02, 8.67], [-1.63, 7.42, 8.67], [-4.39, 4.06, 9.21], [-4.39, 7.37, 9.21], [-2.87, 1.9, 9.84], [-0.21, 5.72, 10.24], [-2.65, 0.01, 10.22], [-2.65, 3.81, 10.22], [-5.2, 1.91, 10.29], [-2.61, 5.72, 10.63], [-1.15, 3.5, 11.37], [-1.15, 0.31, 11.37], [-3.86, 3.51, 11.8], [-3.86, 0.3, 11.8], [-5.34, 5.72, 12.52], [-2.5, 1.9, 12.88], [-5.44, 0.0, 12.93], [-5.44, 3.81, 12.93], [-2.95, 5.72, 12.97], [-0.1, 1.9, 13.33], [-1.58, 4.11, 14.05], [-1.58, 7.32, 14.05], [-4.3, 4.11, 14.49], [-4.3, 7.32, 14.49], [-2.82, 1.9, 15.2], [-0.22, 5.72, 15.56], [-2.72, 0.0, 15.61], [-2.72, 3.81, 15.61], [-5.22, 1.9, 15.65], [-2.62, 5.72, 16.02], [-1.14, 3.51, 16.73], [-1.14, 0.3, 16.73], [-3.86, 3.51, 17.17], [-3.86, 0.3, 17.17], [-5.34, 5.72, 17.88], [-2.5, 1.9, 18.25], [-5.44, 0.0, 18.29], [-5.44, 3.81, 18.29], [-2.95, 5.72, 18.33], [-0.1, 1.9, 18.7], [-1.58, 4.1, 19.37], [-1.57, 7.33, 19.38], [-4.29, 4.08, 19.88], [-4.28, 7.35, 19.88], [-2.78, 1.9, 20.63], [-0.21, 5.73, 20.9], [-2.73, 7.6, 20.98], [-2.72, 3.82, 20.95], [-5.21, 1.88, 20.97], [-2.58, 5.71, 21.3], [-0.97, 3.65, 21.94], [-0.99, 0.15, 21.98], [-3.6, 3.61, 22.66], [-3.62, 0.19, 22.65], [-5.18, 5.71, 23.21], [-2.5, 1.91, 23.78], [-5.48, 0.0, 23.47], [-5.44, 3.8, 23.42], [-2.74, 5.71, 23.64], [-10.89, 1.9, 23.65], [-1.44, 3.94, 24.68], [-1.5, 7.5, 24.72], [-9.12, 3.75, 6.66], [-9.12, 0.07, 6.66], [-0.18, 5.72, 7.13], [-7.96, 1.91, 7.57], [-10.6, 7.57, 7.58], [-10.6, 3.86, 7.59], [-8.0, 5.72, 7.36], [-5.61, 1.91, 7.6], [-7.08, 4.02, 8.67], [-7.08, 7.42, 8.67], [-9.84, 4.06, 9.21], [-9.84, 7.37, 9.21], [-8.32, 1.9, 9.84], [-5.65, 5.72, 10.24], [-8.09, 0.01, 10.22], [-8.09, 3.81, 10.22], [-10.64, 1.91, 10.29], [-8.05, 5.72, 10.63], [-6.59, 3.5, 11.37], [-6.59, 0.31, 11.37], [-9.31, 3.51, 11.8], [-9.31, 0.3, 11.8], [-10.79, 5.72, 12.52], [-7.94, 1.9, 12.88], [0.0, 0.0, 12.93], [0.0, 3.81, 12.93], [-8.39, 5.72, 12.97], [-5.54, 1.9, 13.33], [-7.02, 4.11, 14.05], [-7.02, 7.32, 14.05], [-9.75, 4.11, 14.49], [-9.75, 7.32, 14.49], [-8.27, 1.9, 15.2], [-5.67, 5.72, 15.56], [-8.17, 0.0, 15.61], [-8.17, 3.81, 15.61], [-10.66, 1.9, 15.65], [-8.07, 5.72, 16.02], [-6.59, 3.51, 16.73], [-6.59, 0.3, 16.73], [-9.31, 3.51, 17.17], [-9.31, 0.3, 17.17], [-10.79, 5.72, 17.88], [-7.94, 1.9, 18.25], [0.0, 0.0, 18.29], [0.0, 3.81, 18.29], [-8.39, 5.72, 18.33], [-5.54, 1.9, 18.7], [-7.03, 4.1, 19.37], [-7.02, 7.33, 19.37], [-9.74, 4.09, 19.88], [-9.73, 7.35, 19.88], [-8.24, 1.91, 20.62], [-5.7, 5.72, 20.84], [-8.2, 7.61, 21.01], [-8.2, 3.82, 20.97], [-10.66, 1.88, 21.0], [-8.06, 5.71, 21.31], [-6.43, 3.65, 21.92], [-6.43, 0.15, 21.92], [-9.07, 3.61, 22.69], [-9.09, 0.21, 22.67], [-10.67, 5.72, 23.28], [-7.92, 1.93, 23.87], [-0.07, 0.01, 23.56], [-0.04, 3.81, 23.5], [-8.16, 5.67, 23.69], [-5.39, 1.89, 23.57], [-6.74, 3.93, 24.7], [-6.87, 7.47, 24.64], [-7.96, 2.31, 48.59], [-7.96, 5.26, 48.61], [-0.15, 5.7, 48.82], [-0.15, 1.89, 48.81], [-5.48, 6.1, 48.55], [-5.47, 1.46, 48.55], [-7.07, 7.6, 49.29], [-1.14, 7.61, 49.36], [-1.19, 3.79, 49.28], [-6.33, 3.78, 49.34], [-2.75, 7.6, 47.77], [-2.78, 3.79, 47.67], [-9.46, 1.94, 46.92], [-9.46, 5.65, 46.94], [-7.93, 7.61, 47.01], [-5.54, 3.78, 47.05], [-3.87, 1.86, 46.96], [-3.88, 5.72, 46.96], [-10.87, 7.6, 46.97], [-0.08, 3.8, 46.91], [-5.16, 1.68, 44.93], [-5.19, 5.9, 44.93], [-2.44, 5.69, 44.91], [-2.41, 1.85, 44.91], [-8.22, 5.48, 44.93], [-8.24, 2.11, 44.9], [-6.63, 3.78, 44.99], [-1.24, 3.78, 44.92], [-1.21, 7.57, 44.97], [-6.74, 7.61, 44.99], [-10.58, 3.78, 43.19], [-10.68, 7.57, 43.18], [-3.91, 1.91, 42.92], [-3.95, 5.68, 42.92], [-5.55, 3.78, 42.92], [-7.73, 7.59, 42.87], [-9.37, 1.84, 42.87], [-9.33, 5.7, 42.87], [-2.6, 3.81, 42.62], [-2.7, 7.59, 42.6], [-8.12, 2.05, 40.83], [-8.1, 5.5, 40.84], [-10.82, 5.76, 40.84], [-10.86, 1.9, 40.83], [-5.08, 5.84, 40.83], [-5.04, 1.67, 40.84], [-6.61, 7.59, 40.83], [-1.21, 0.01, 40.83], [-1.12, 3.84, 40.83], [-6.59, 3.76, 40.84], [-2.7, 7.59, 39.07], [-2.6, 3.8, 39.05], [-9.37, 1.84, 38.79], [-9.33, 5.7, 38.8], [-7.73, 7.59, 38.79], [-5.55, 3.78, 38.75], [-3.91, 1.9, 38.75], [-3.95, 5.68, 38.74], [-10.68, 7.57, 38.49], [-10.58, 3.78, 38.48], [-5.16, 1.7, 36.71], [-5.18, 5.88, 36.71], [-2.46, 5.6, 36.71], [-2.43, 1.85, 36.71], [-8.2, 5.53, 36.71], [-8.25, 2.08, 36.71], [-6.67, 3.78, 36.71], [-1.18, 3.74, 36.71], [-1.27, 7.53, 36.71], [-6.7, 7.61, 36.71], [-10.58, 3.78, 34.94], [-10.68, 7.57, 34.93], [-3.91, 1.91, 34.67], [-3.95, 5.68, 34.67], [-5.55, 3.78, 34.67], [-7.73, 7.59, 34.63], [-9.37, 1.84, 34.62], [-9.33, 5.7, 34.63], [-2.6, 3.81, 34.37], [-2.7, 7.59, 34.36], [-8.12, 2.05, 32.58], [-8.1, 5.5, 32.59], [-10.82, 5.76, 32.59], [-10.86, 1.9, 32.59], [-5.08, 5.84, 32.58], [-5.04, 1.67, 32.59], [-6.61, 7.59, 32.58], [-1.21, 0.01, 32.59], [-1.12, 3.84, 32.58], [-6.59, 3.76, 32.59], [-2.7, 7.59, 30.79], [-2.57, 3.77, 30.79], [-9.35, 1.84, 30.56], [-9.33, 5.74, 30.55], [-7.68, 7.6, 30.5], [-5.56, 3.78, 30.5], [-3.93, 1.91, 30.51], [-3.91, 5.64, 30.53], [-10.73, 7.6, 30.27], [-10.53, 3.8, 30.28], [-5.16, 1.77, 28.46], [-5.16, 5.79, 28.51], [-2.49, 5.63, 28.41], [-2.49, 1.98, 28.41], [-8.32, 5.54, 28.38], [-8.26, 1.98, 28.43], [-6.74, 3.79, 28.47], [-1.09, 3.8, 28.47], [-1.37, 7.61, 28.5], [-6.59, 7.59, 28.45], [-10.27, 3.73, 26.88], [-10.66, 7.58, 26.89], [-3.95, 2.02, 26.39], [-4.01, 5.63, 26.38], [-5.73, 3.84, 26.38], [-7.68, 7.48, 26.41], [-9.32, 1.73, 26.36], [-9.41, 5.76, 26.29], [-2.45, 3.86, 26.37], [-2.8, 7.6, 26.3]], "largest_force_eV_per_A": 0.025}, "notes_on_the_results": {"warnings": ["The slab of CaTiO₃ carries a field, by which its levels are put 0.19 eV lower at the interface than in its middle. The values are less sure for that."]}, "run_times": ["structure search with the learned potential PET-MAD and D3 (260 atoms): 1,088 s on 16 vCPUs (AMD EPYC).", "r²SCAN+rVV10 potentials and edges of a bulk crystal in our DFT code, 2 runs (20 to 40 atoms): 10 to 21 s each on 16 vCPUs (AMD EPYC).", "HSE06 band edges of a bulk crystal in our DFT code, 2 runs (20 to 40 atoms): 12 s each on 60 vCPUs (AMD EPYC).", "r²SCAN+rVV10 relaxation of a slab in our DFT code, 7 runs (120 to 260 atoms): 83 to 1,334 s each on 16 vCPUs (AMD EPYC).", "r²SCAN+rVV10 single point of a slab in our DFT code, 7 runs (120 to 260 atoms): 76 to 842 s each on 16 vCPUs (AMD EPYC, Intel Xeon)."]}